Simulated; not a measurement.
{"formula": "ZnAl4O7", "space_group": "C2/c", "property": "Bader charges", "method": {"name": "r²SCAN, with Bader's analysis of the density", "program": "our DFT code", "known_error": "In our tests on over 100 crystals, our DFT code's and VASP's mean charges of an element differed by 0.01 e in the median, and by about 0.3 e at most, in perchlorates, where our DFT code's match a calculation with all the electrons."}, "notes": ["Sites are numbered by element in the order of the structure's list, and are given only where an element's atoms differ by 0.05 e or more.", "A Bader charge is not an oxidation state: in a salt it's usually smaller, and in an alloy it also counts how the atoms share the space.", "Our own script averages the atoms' charges, and gives any maximum of the density on a bond between two like atoms of a non-metal or metalloid to those atoms.", "The remaining notes are on the crystal's structure and ground state.", "The gap in r²SCAN is typically 20 to 30% too narrow, by our tests."], "structure": {"cell": {"a": 12.597, "b": 8.923, "c": 5.134, "beta": 109.3}, "sites": [["Zn", "4e", 0, 0.18, 0.25], ["Al", "8f", 0.1127, 0.4368, 0.6646], ["Al", "8f", 0.1564, 0.087, 0.8236], ["O", "4e", 0, 0.4706, 0.25], ["O", "8f", 0.108, 0.2434, 0.61], ["O", "8f", 0.1091, 0.0705, 0.1068], ["O", "8f", 0.1957, 0.4419, 0.0324]], "relaxed_in": "r²SCAN", "starting_structure": "a guess, made by putting other elements into another crystal's structure, and relaxing or resizing it with learned potentials"}, "values": {"mean_charges_e": {"Zn": 1.37, "Al": 2.57, "O": -1.67}, "charges_of_unlike_sites_e": {"O1": -1.72, "O2": -1.62, "O3": -1.63, "O4": -1.72}, "mean_basin_volumes_Å3": {"Zn": 10.1, "Al": 3.5, "O": 16.0}}, "ground_state": {"method": "r²SCAN", "program": "our DFT code", "energy_above_hull_meV_per_atom": 88, "magnetic_order": "none"}, "run_times": {"this_property": ["Our DFT code, r²SCAN single point with Bader charges (24 atoms, 147 k-points): 10 s on 16 vCPUs (AMD EPYC)."]}}